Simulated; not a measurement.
{"property": "cleavage with guests", "host": "GaN", "host_structure": "wurtzite", "plane": "(1 0 -1 0)", "guest": "O on N sites", "coverage": "1.51 per nm², which is 1 in 4 of the plane's own cells", "series": ["The cleavage of wurtzite GaN on (1 0 -1 0), with guests on N sites, 1 in 4 cells", "The cleavage of wurtzite GaN on (1 0 -1 0), with O on N sites"], "definition": "The guests lie in an ordered sheet at the cut. The work of separation is the energy to part the crystal at a cut, per unit area, and so is the sum of the two new faces' energies. The rigid one moves the two sides apart with no atom relaxed, and the traction is its slope with the opening. The relaxed work's change for each guest is the guest's energy on the new face less that in the crystal, which is the segregation energy in Rice and Wang's theory of embrittlement. A negative one weakens the crystal. The number of guests is fixed, as in a fast fracture, and every cell is neutral. The relaxed work takes them from their lowest form in the crystal to their lowest on a face, and the rigid one parts the crystal as it has relaxed around them. The rigid values are those of one cut. The cut one layer further along, or one that leaves the guests on the other half, can be weaker. Other defects of the same atoms in the crystal, such as an interstitial guest beside a vacancy, weren't searched, and may be lower. The z axis is the plane's normal, so a slab's upper face is (1 0 -1 0).", "method": "r²SCAN in VASP 6.6.1 (a patched build), on 64 sites that are 11.0 Å thick, in a cell of 8.22 × 8.22 Å at 78°, with about 12.5 Å of vacuum once they're apart. The learned potential PET-MAD ranked the plane's cuts, of which r²SCAN's lowest was taken, and searched the clean faces for a reconstruction in this cell. It then relaxed the guest from the faces' outermost N sites, and from each sort of N site in the crystal, in 54 relaxations. r²SCAN relaxed the lowest forms, and every value and structure here is DFT's. In the crystal the plane's lattice and the cell's lean were held, and its height relaxed on the coarser mesh, so the traction at no opening isn't quite zero. Moments were tried with the guest in the crystal and on a face. Proposed forms in which a layer peels off were left out, since in a metastable crystal they begin another phase. So were clean faces on which the search's heat or hard shakes had put an atom on another element's site, or sunk one metal below another, which takes diffusion. The slab's middle, with 16 of its atoms, was held as in the crystal. The rest was relaxed on 8 k-points, and the energy is on 15 k-points, with Gaussian smearing of 0.1 eV and, where its faces differ, a dipole correction. A relaxation had that only if the slab has a gap and its two vacuum levels differ by over 1 eV. The closed cell has the same points in the plane, and its cut was opened by lengthening its third vector, with fewer points along that as it opens. All values are from plane waves to 600 eV and the PAW datasets Ga_h, N_GW_new and O_GW_new. Stresses were corrected for the basis's Pulay stress. Moments, parallel on each face, were tried on the atoms that lose bonds, in the rigid cut and in any low slab with a gap under 0.6 eV. A magnetic state is given if it's over 4 meV lower, so where moments are just setting in, a traction can be too high by a few per cent of the peak. PBEsol and r²SCAN+rVV10 repeated the key energies, and the traction at r²SCAN's peak, as single points on its structures, strained to their own lattices, but for r²SCAN+rVV10, which is on r²SCAN's. HSE06 repeated the relaxed work on the unstrained structures and 4 k-points, with r²SCAN's change to the finer mesh added. The other functionals had the starting moments of r²SCAN's magnetic states, and tried no others. Bader's charges are from critic2. Neighbours are listed out to 2.38 Å, or to 1.22 times the nearest one's distance if that is more, and gaps are those on the k-mesh. There is no spin–orbit coupling, zero-point motion or temperature.", "known_errors": "Values of this sort haven't been checked against measurements. In a few tests, a finer k-mesh, a thicker slab or single points in a second code, our DFT code, moved a guest's change in the relaxed work by about 0.01 eV, or under 1% of its cell's work. A harder search of 9 random cases moved none by over 0.01 eV. Those forms are included, but a face, or a guest on a site, may have a lower one too. The changes in the rigid work and the traction depend far more on the guest's form, and on how it lies to the cut: with N in AlN, two equally low forms give the first as 0.0 and −1.0 eV. ", "doubts": ["Some of these results are doubtful; see the notes after them."], "change_in_the_relaxed_work_eV_per_guest": {"r2SCAN": -2.1, "PBEsol": -1.66, "r2SCAN+rVV10": -2.1, "HSE06": -2.26}, "agreement_on_that_change": "The methods agree on the sign. They span 0.6 eV, or 30% of their mean size.", "change_in_the_relaxed_work_percent": {"r2SCAN": -13.7, "PBEsol": -11.3, "r2SCAN+rVV10": -12.3, "HSE06": -15.3}, "change_in_the_rigid_work_eV_per_guest": {"r2SCAN": -2.37, "PBEsol": -2.07, "r2SCAN+rVV10": -2.37}, "change_in_the_peak_traction_percent": {"r2SCAN": -10.2, "PBEsol": -8.9, "r2SCAN+rVV10": -9.7}, "agreement_on_the_traction's_change": "The methods agree on the sign. They span 1.3 percentage points, or 14% of their mean size.", "relaxed_work_of_separation_J_per_m2": {"with_guests": {"r2SCAN": 3.2, "PBEsol": 3.15, "r2SCAN+rVV10": 3.62, "HSE06": 3.04}, "clean": {"r2SCAN": 3.71, "PBEsol": 3.55, "r2SCAN+rVV10": 4.13, "HSE06": 3.58}}, "peak_traction_GPa": {"with_guests": {"r2SCAN": 33.6, "PBEsol": 32.8, "r2SCAN+rVV10": 34.8}, "clean": {"r2SCAN": 37.4, "PBEsol": 36.0, "r2SCAN+rVV10": 38.6}}, "cut": {"bonds_broken_in_the_cell": "8 Ga–N of 1.95 Å", "outermost_atoms": "4 Ga + 4 N on both faces", "gap_between_its_atomic_planes_ang": 1.84}, "perfect_crystal_r2SCAN": {"space_group": "P6_3mc (186)", "conventional_cell_to_which_the_indices_refer": {"a_ang": 3.187, "c_ang": 5.192, "gamma": 120.0}, "gap_eV": 2.31, "atoms": [{"element": "Ga", "neighbours_ang": "4 N at 1.950", "bader_charge_e": 1.63}, {"element": "N", "neighbours_ang": "4 Ga at 1.950", "bader_charge_e": -1.63}]}, "guest_in_the_crystal_r2SCAN": {"distance_from_the_cut's_middle_ang": 0.93, "neighbours_ang": "4 Ga at 2.028", "bader_charge_e": -1.35, "expansion_along_the_normal_ang": 0.04, "gap_eV": 0.0, "starts_on_the_coarser_mesh": [{"start": "one of the search's", "ended": "as the one given"}, {"start": "a shake of the best", "energy_eV": 0.0}], "structure": {"cell_ang": [[6.375, -5.192, 0.0], [6.375, 5.192, 0.0], [0.0, 0.0, 11.085]], "atoms_ang": ["Ga 0.000 -0.020 0.993", "N 0.000 -1.953 0.916", "Ga 1.597 -2.599 1.852", "N 1.595 -4.554 1.851", "Ga 1.596 -0.001 3.705", "N 1.593 -1.955 3.691", "Ga 3.187 -2.594 4.616", "N 3.187 -4.550 4.619", "Ga 3.191 0.000 6.457", "N 3.186 -1.956 6.464", "Ga 4.782 -2.593 7.379", "N 4.787 -4.550 7.392", "Ga 4.783 0.004 9.234", "N 4.778 -1.966 9.233", "Ga 6.375 -2.518 10.160", "Ga 3.190 -0.005 0.931", "N 3.188 -1.959 0.924", "Ga 4.778 -2.594 1.855", "N 4.781 -4.550 1.845", "Ga 4.783 0.000 3.699", "N 4.782 -1.956 3.693", "Ga 6.375 -2.595 4.617", "N 6.375 -4.552 4.620", "Ga 6.375 0.000 6.464", "N 6.375 -1.956 6.462", "Ga 7.968 -2.593 7.379", "N 7.962 -4.550 7.392", "Ga 7.966 0.004 9.234", "N 7.971 -1.966 9.233", "Ga 9.562 -2.597 10.171", "N 9.555 -4.553 10.169", "Ga 6.375 0.004 0.935", "N 6.375 -1.967 0.922", "Ga 7.972 -2.594 1.855", "N 7.969 -4.550 1.845", "Ga 7.966 0.000 3.699", "N 7.968 -1.956 3.693", "Ga 9.563 -2.594 4.616", "N 9.563 -4.550 4.619", "Ga 9.558 0.000 6.457", "N 9.563 -1.956 6.464", "Ga 11.157 -2.599 7.379", "N 11.155 -4.554 7.393", "Ga 11.097 -0.025 9.198", "N 11.159 -1.958 9.237", "Ga 12.750 -2.600 10.162", "N 12.750 -4.556 10.168", "Ga 9.559 -0.005 0.931", "N 9.562 -1.959 0.924", "Ga 11.152 -2.599 1.852", "N 11.155 -4.554 1.851", "Ga 11.153 -0.001 3.705", "N 11.157 -1.955 3.691", "Ga 12.750 -2.597 4.615", "N 12.750 -4.552 4.622", "Ga 12.750 -0.005 6.458", "N 12.750 -1.958 6.461", "Ga 14.342 -2.599 7.379", "N 14.345 -4.554 7.393", "Ga 14.402 -0.025 9.198", "N 14.340 -1.958 9.237", "Ga 15.937 -2.597 10.171", "N 15.944 -4.553 10.169", "O 6.375 -4.549 10.160"]}}, "guest_on_a_face_r2SCAN": {"face": "upper", "height_over_the_host's_outermost_atom_ang": -0.35, "neighbours_ang": "2 Ga at 1.888, 1 Ga at 1.948", "bader_charge_e": -1.31, "moment_muB": 0.05, "slab_gap_eV": 0.73, "ionisation_energy_of_the_highest_filled_level_which_may_be_a_surface_state_eV": {"upper_face": 4.83, "lower_face": 4.72}, "moment_muB_per_cell": 1.0, "starts_on_the_coarser_mesh": [{"start": "one of the search's", "energy_eV": 0.34, "face": "upper", "height_over_the_host's_outermost_atom_ang": -0.31, "neighbours_ang": "2 Ga at 1.893, 1 Ga at 1.939"}, {"start": "a trial of moments", "ended": "as the one given"}, {"start": "a shake of the best", "energy_eV": 0.0}], "structure": {"cell_ang": [[6.375, -5.192, 0.0], [6.375, 5.192, 0.0], [0.0, 0.0, 21.7]], "atoms_ang": ["Ga 0.000 -0.174 6.523", "N 0.000 -1.970 6.282", "Ga 1.594 -2.591 7.079", "N 1.594 -4.542 7.154", "Ga 1.594 -0.027 9.056", "N 1.593 -1.972 9.022", "Ga 3.187 -2.597 9.930", "N 3.187 -4.552 9.930", "Ga 3.187 -0.001 11.771", "N 3.187 -1.956 11.771", "Ga 4.798 -2.602 12.677", "N 4.786 -4.556 12.669", "Ga 4.777 -0.005 14.632", "N 4.795 -1.957 14.552", "Ga 6.375 -2.597 15.586", "Ga 3.187 -0.174 6.524", "N 3.187 -1.970 6.281", "Ga 4.781 -2.590 7.078", "N 4.781 -4.542 7.153", "Ga 4.781 -0.029 9.057", "N 4.781 -1.973 9.021", "Ga 6.375 -2.597 9.930", "N 6.375 -4.552 9.930", "Ga 6.375 -0.001 11.771", "N 6.375 -1.956 11.771", "Ga 7.952 -2.602 12.677", "N 7.963 -4.556 12.669", "Ga 7.972 -0.005 14.632", "N 7.954 -1.957 14.552", "Ga 9.555 -2.738 15.182", "N 9.548 -4.542 15.419", "Ga 6.375 -0.174 6.524", "N 6.375 -1.970 6.281", "Ga 7.968 -2.590 7.078", "N 7.968 -4.542 7.153", "Ga 7.969 -0.029 9.057", "N 7.969 -1.973 9.021", "Ga 9.562 -2.597 9.930", "N 9.562 -4.552 9.930", "Ga 9.562 -0.001 11.771", "N 9.562 -1.956 11.771", "Ga 11.152 -2.624 12.643", "N 11.153 -4.567 12.686", "Ga 11.118 0.028 14.544", "N 11.163 -1.916 14.556", "Ga 12.750 -2.761 15.168", "N 12.750 -4.551 15.409", "Ga 9.562 -0.174 6.524", "N 9.562 -1.970 6.281", "Ga 11.156 -2.591 7.079", "N 11.156 -4.542 7.154", "Ga 11.156 -0.027 9.056", "N 11.156 -1.972 9.022", "Ga 12.750 -2.597 9.930", "N 12.750 -4.552 9.930", "Ga 12.750 -0.001 11.771", "N 12.750 -1.956 11.771", "Ga 14.347 -2.624 12.643", "N 14.346 -4.567 12.686", "Ga 14.381 0.028 14.544", "N 14.336 -1.916 14.556", "Ga 15.944 -2.738 15.182", "N 15.951 -4.542 15.419", "O 6.375 -4.513 15.236"]}}, "clean_slab_r2SCAN": {"slab_gap_eV": 1.92, "ionisation_energy_of_the_highest_filled_level_which_may_be_a_surface_state_eV": 5.81, "largest_move_from_the_crystal's_sites_ang": 0.32}, "rigid_opening_with_guests_r2SCAN": {"columns": ["opening_ang", "energy_J_per_m2", "traction_GPa", "gap_eV", "largest_moment_muB"], "rows": ["0 | 0.0 | 0.23 | 0.0 | –", "0.25 | 0.459 | 30.1 | 0.0 | –", "0.45 | 1.108 | 33.6 | 0.0 | –", "0.65 | 1.764 | 31.3 | 0.0 | –", "0.9 | 2.474 | 25.0 | 0.0 | –", "1.4 | 3.388 | 12.7 | 0.0 | 0.12", "2.2 | 3.958 | 3.73 | 0.0 | 0.17", "apart | 4.205 | – | 0.0 | 0.19"]}, "rigid_opening_clean_r2SCAN": {"columns": ["opening_ang", "energy_J_per_m2", "traction_GPa", "gap_eV"], "rows": ["0 | 0.0 | 0.19 | 2.31", "0.25 | 0.491 | 32.5 | 2.12", "0.45 | 1.204 | 37.4 | 1.92", "0.65 | 1.931 | 35.0 | 1.71", "0.9 | 2.73 | 28.5 | 1.45", "1.4 | 3.792 | 15.0 | 1.02", "2.2 | 4.479 | 4.8 | 0.72", "apart | 4.778 | – | 0.74"]}, "notes_on_the_results": {"doubts": ["From either of two starts, a single point for PBEsol's value kept under half the moments of the state that it repeats, so it may be another magnetic state's."]}, "run_times": ["r²SCAN relaxation of the crystal, in VASP (4 atoms): 266 s on 16 vCPUs (AMD EPYC).", "a search of cuts and their faces on the learned potential PET-MAD (16 atoms): 116 s on 16 vCPUs (AMD EPYC).", "r²SCAN relaxation of a slab, in VASP (16 atoms): 957 s on 16 vCPUs (AMD EPYC).", "r²SCAN relaxation of a slab, from a shake, in VASP (16 atoms): 682 s on 16 vCPUs (AMD EPYC).", "a search of faces in a wider cell on the learned potential PET-MAD (64 atoms): 796 s on 16 vCPUs (AMD EPYC).", "r²SCAN relaxation of a slab, in VASP, 4 runs (64 atoms): 1,325 to 5,423 s each on 32 vCPUs (AMD EPYC).", "r²SCAN relaxation of a slab, from a shake, in VASP, 2 runs (64 atoms): 5,684 to 9,590 s each on 32 vCPUs (AMD EPYC).", "a search of a guest's sites on the learned potential PET-MAD (64 atoms): 193 s on 16 vCPUs (Intel Xeon).", "r²SCAN single point of the closed cell, in VASP, 5 runs (64 atoms): 371 to 1,254 s each on 32 vCPUs (AMD EPYC, Intel Xeon).", "r²SCAN single point of a slab, in VASP, 6 runs (64 atoms): 1,349 to 4,119 s each on 32 vCPUs (AMD EPYC, Intel Xeon).", "r²SCAN single point of a partly opened cut, in VASP, 12 runs (64 atoms): 931 to 10,646 s each on 32 vCPUs (AMD EPYC, Intel Xeon).", "PBEsol relaxation of the crystal, in VASP (4 atoms): 34 s on 16 vCPUs (AMD EPYC).", "PBEsol single point of the closed cell, in VASP, 2 runs (64 atoms): 658 to 692 s each on 32 vCPUs (AMD EPYC).", "PBEsol single point of a slab, in VASP, 6 runs (64 atoms): 1,044 to 3,374 s each on 32 vCPUs (AMD EPYC, Intel Xeon).", "PBEsol single point of a partly opened cut, in VASP, 2 runs (64 atoms): 505 to 614 s each on 32 vCPUs (AMD EPYC, Intel Xeon).", "r²SCAN+rVV10 single point of the closed cell, in VASP, 2 runs (64 atoms): 1,183 to 1,674 s each on 32 vCPUs (AMD EPYC).", "r²SCAN+rVV10 single point of a slab, in VASP, 4 runs (64 atoms): 1,398 to 4,138 s each on 32 vCPUs (AMD EPYC, Intel Xeon).", "r²SCAN+rVV10 single point of a partly opened cut, in VASP, 2 runs (64 atoms): 1,674 to 4,700 s each on 32 vCPUs (AMD EPYC, Intel Xeon).", "HSE06 single point of the closed cell, in VASP, 2 runs (64 atoms): 3,722 to 4,207 s each on 32 vCPUs (AMD EPYC, Intel Xeon).", "HSE06 single point of a slab, in VASP, 2 runs (64 atoms): 10,898 to 11,330 s each on 32 vCPUs (AMD EPYC, Intel Xeon).", "r²SCAN relaxation of the crystal with its guest, in VASP (64 atoms): 3,130 s on 32 vCPUs (AMD EPYC).", "r²SCAN trial of moments, in VASP (64 atoms): 1,485 s on 32 vCPUs (Intel Xeon).", "r²SCAN relaxation of the crystal with its guest, from a shake, in VASP (64 atoms): 5,291 s on 32 vCPUs (AMD EPYC)."]}